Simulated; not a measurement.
{"material": "R3m MoS₂(0001) on I4/mmm Ca₄Sb₂O(001)", "family": "junctions of semiconductors and insulators", "design": {"substrate": "Ca4Sb2O", "film": "MoS2 R3m", "fit": 1}, "method": "One abrupt interface between two stoichiometric slabs in vacuum, at 0 K, with the film strained to the substrate. Indices are on the axes of each space group's standard setting. Each crystal was relaxed beforehand in r²SCAN+rVV10 in VASP. The learned potential PET-MAD ranked its faces and endings, and with D3 chose the arrangement, and but for magnetic metals and some other magnets set the film's thinning and inner displacements and each slab's far face, which DFT holds as they are. r²SCAN+rVV10 in our DFT code (PAW, 480 eV, dipole correction) relaxed up to 6 Å on each side of the interface, and the same atoms of each slab alone, for up to three pairs of endings. The values are those of the pair with the highest work of separation less the cost of its two cuts, which is the potential's less what the bare slabs gain in DFT. Band edges are those of the unstrained bulk crystals in HSE06, plus any spin–orbit shift from r²SCAN in VASP, lined up by the atoms' potentials in each slab's middle, and followed to the interface along any field there.", "check_against_measurements": {"summary": "The valence offsets were compared with published measurements on 103 pairs, whatever face was measured, and the conduction offsets on 40, many of them derived from measured gaps. They were 0.91 and 0.93 eV off (root mean square). Half of the valence offsets were within 0.38 eV, but 19 missed by over 1 eV, and the worst by 3.9 eV. Sorted afterwards, those with a face that is said to be made neutral by a partly filled plane, or with a warning of a field, did no better than predicting no change, and those with a gap of over 6 eV were about 1.2 eV off. The work and the dipole are unchecked. About a fifth of the library was added after this comparison: most of its magnets, ordered alloys and semimetals, every crystal of over 24 atoms, and those with Pr, Nd or a noble gas.", "properties": {"valence offset": {"bar": "missed, with a mean error in a change of 0.92 eV, against a bar of 0.35 and 1.76 for predicting no change", "least_change_taken_as_resolved": "0.95 eV"}, "conduction offset": {"bar": "missed, with a mean error in a change of 0.70 eV, against a bar of 0.35 and 1.42 for predicting no change", "least_change_taken_as_resolved": "0.95 eV"}}}, "known_limit": "Our DFT code often warns that a k-mesh, which is shifted off Γ, lacks the crystal's symmetry. For 107 bulk crystals with that warning, the HSE06 gaps were within 0.1 eV of VASP's. Its effect on the slabs is untested.", "warnings": ["Nothing tests how far the two crystals would react in time, or whether this interface could be grown. Other faces, endings or oxygen contents can give very different values."], "caution": "Some of these results are doubtful; see the notes after them.", "substrate": {"formula": "Ca4Sb2O", "space_group": "I4/mmm", "lattice_lengths_A": [4.679, 4.679, 16.253], "face": "(001)", "cells_in_the_ending": 1, "outer_planes_before_relaxing": "Ca, Sb at 0.4 Å, Ca₂O at 2.7 Å", "on_the_relaxed_bare_face": "each element's outermost atom lies at a depth of 0.0 Å for Ca, 0.2 Å for Sb and 2.5 Å for O", "hse06_gap_eV": 1.36, "r2scan_rvv10_gap_without_spin_orbit_coupling_eV": 1.24, "spin_orbit_coupling_included": true, "bare_ionisation_energy_eV": 4.02, "bare_electron_affinity_eV": 2.66}, "film": {"formula": "MoS2", "space_group": "R3m", "lattice_lengths_A": [3.178, 3.178, 18.608], "face": "(0001)", "cells_in_the_ending": 1, "outer_planes_before_relaxing": "S, Mo at 1.6 Å", "on_the_relaxed_bare_face": "each element's outermost atom lies at a depth of 0.0 Å for S and 1.5 Å for Mo", "note": "The lattice lengths are the unstrained crystal's, and the bare levels the strained film's.", "hse06_gap_eV": 1.41, "r2scan_rvv10_gap_without_spin_orbit_coupling_eV": 1.02, "spin_orbit_coupling_included": true, "bare_ionisation_energy_eV": 5.83, "bare_electron_affinity_eV": 4.42}, "fit": "12 cells of MoS₂(0001) on 5 of Ca₄Sb₂O(001), with [1-210] along [1-10], in 109.5 Å² and 249 atoms; the film is strained by +4.1% and +0.2% in the plane and −0.7% along its normal", "values": {"valence_offset_eV": -0.98, "conduction_offset_eV": -0.94, "work_of_separation_J_per_m2": 0.48, "shortest_distance_across_A": 3.03, "interface_dipole_eV": 0.83, "alignment": "staggered (type II), with the lower conduction edge in MoS₂ and the higher valence edge in Ca₄Sb₂O"}, "standard_errors": {}, "definitions": {"valence_offset_eV": "The film's valence edge less the substrate's.", "conduction_offset_eV": "The film's conduction edge less the substrate's.", "work_of_separation_J_per_m2": "The energy to part the interface into two relaxed slabs, with the film still strained.", "shortest_distance_across_A": "The shortest distance between an atom of the substrate and one of the film.", "interface_dipole_eV": "How far joining raises the film's levels against the substrate's, from where a common vacuum level puts them."}, "search": ["the learned potential PET-MAD, with D3's dispersion, relaxed 32 placings, and has a work of separation of 0.60 J/m² for this one", "Ca₄Sb₂O ends, before relaxing and in one cell of its face, in Ca, Sb at 0.4 Å, Ca₂O at 2.7 Å", "MoS₂ ends, before relaxing and in one cell of its face, in S, Mo at 1.6 Å"], "other_endings": [], "bonding": "shortest distance across 3.03 Å (S–Ca, the film's atom first); contacts within 1.17 times their covalent radii and 0.7 Å of both atoms' shortest: S–Ca 8.2 per nm² at 3.03–3.28 Å", "structure": {"cell_A": [[4.679, 4.679, 0.0], [-14.037, 9.358, 0.0], [0.0, 0.0, 60.48]], "symbols": "Ca Sb Ca Ca O Sb Ca Ca Sb Ca Ca O Sb Ca Ca Sb Ca Ca O Sb Ca Ca Sb Ca Ca O Sb Ca Ca Sb Ca Ca O Sb Ca Ca Sb Ca Ca O Sb Ca Ca Sb Ca Ca O Sb Ca Ca Sb Ca Ca O Sb Ca Ca Sb Ca Ca O Sb Ca Ca Sb Ca Ca O Sb Ca Ca Sb Ca Ca O Sb Ca Ca Sb Ca Ca O Sb Ca Ca Sb Ca Ca O Sb Ca Ca Sb Ca Ca O Sb Ca Ca Sb Ca Ca O Sb Ca S Mo S S Mo S S Mo S S Mo S S Mo S S Mo S S Mo S S Mo S S Mo S S Mo S S Mo S S Mo S S Mo S S Mo S S Mo S S Mo S S Mo S S Mo S S Mo S S Mo S S Mo S S Mo S S Mo S S Mo S S Mo S S Mo S S Mo S S Mo S S Mo S S Mo S S Mo S S Mo S S Mo S S Mo S S Mo S S Mo S S Mo S S Mo S S Mo S S Mo S S Mo S S Mo S S Mo S S Mo S S Mo S S Mo S S Mo S S Mo S", "substrate_atoms": 105, "positions_from_the_learned_potential_A": [[-9.36, 9.36, 7.26], [-7.02, 11.7, 7.5], [-11.7, 9.35, 9.78], [-9.36, 7.02, 9.79], [-9.36, 9.36, 9.73], [-7.02, 11.7, 12.05], [-9.36, 9.36, 12.47], [-7.02, 11.7, 15.23], [-9.36, 9.36, 15.65], [-9.36, 7.02, 17.92], [-11.7, 9.36, 17.92], [-7.02, 11.7, 17.92], [-9.36, 9.36, 20.18], [-7.02, 11.7, 20.6], [-9.36, 9.36, 23.36], [-7.02, 11.7, 23.78], [-7.0, 9.36, 26.05], [-9.37, 11.72, 26.05], [-9.36, 9.36, 26.04], [-7.03, 11.71, 28.29], [-9.36, 9.36, 28.72], [-4.68, 4.68, 7.26], [-2.34, 7.02, 7.5], [-2.34, 9.35, 9.78], [0.0, 7.02, 9.79], [-4.68, 4.68, 9.73], [-2.34, 7.02, 12.05], [-4.68, 4.68, 12.47], [-2.34, 7.02, 15.23], [-4.68, 4.68, 15.65], [-0.0, 7.02, 17.92], [-2.34, 9.36, 17.92], [-2.34, 7.02, 17.92], [-4.68, 4.68, 20.18], [-2.34, 7.02, 20.6], [-4.68, 4.68, 23.36], [-2.34, 7.02, 23.78], [-2.31, 4.67, 26.05], [-4.68, 7.04, 26.06], [-4.68, 4.67, 26.07], [-2.33, 7.01, 28.29], [-4.67, 4.67, 28.7], [-4.68, 9.36, 7.26], [-7.02, 7.02, 7.5], [-7.02, 9.35, 9.78], [-4.68, 7.02, 9.79], [-4.68, 9.36, 9.73], [-7.02, 7.02, 12.05], [-4.68, 9.36, 12.47], [-7.02, 7.02, 15.23], [-4.68, 9.36, 15.65], [-4.68, 7.02, 17.92], [-7.02, 9.36, 17.92], [-7.02, 7.02, 17.92], [-4.68, 9.36, 20.18], [-7.02, 7.02, 20.6], [-4.68, 9.36, 23.36], [-7.02, 7.02, 23.78], [-2.36, 9.35, 26.06], [-9.36, 7.0, 26.05], [-4.68, 9.36, 25.78], [-7.02, 7.02, 28.3], [-4.69, 9.37, 29.16], [-9.36, 14.04, 7.26], [2.34, 2.34, 7.5], [2.34, 4.68, 9.78], [-9.36, 11.7, 9.79], [-9.36, 14.04, 9.73], [2.34, 2.34, 12.05], [-9.36, 14.04, 12.47], [2.34, 2.34, 15.23], [-9.36, 14.04, 15.65], [-9.36, 11.7, 17.92], [2.34, 4.68, 17.92], [2.34, 2.34, 17.92], [-9.36, 14.04, 20.18], [2.34, 2.34, 20.6], [-14.04, 9.36, 23.36], [-11.7, 11.7, 23.78], [-11.73, 9.37, 26.04], [0.01, 2.34, 26.05], [-0.0, 0.0, 25.75], [2.32, 2.36, 28.29], [-14.01, 9.34, 29.24], [0.0, 4.68, 7.26], [-2.34, 2.34, 7.5], [-2.34, 4.68, 9.78], [0.0, 2.34, 9.79], [-0.0, 4.68, 9.73], [-2.34, 2.34, 12.05], [-0.0, 4.68, 12.47], [-2.34, 2.34, 15.23], [-0.0, 4.68, 15.65], [-0.0, 2.34, 17.92], [-2.34, 4.68, 17.92], [-2.34, 2.34, 17.92], [-0.0, 4.68, 20.18], [-2.34, 2.34, 20.6], [0.0, 4.68, 23.36], [-2.34, 2.34, 23.78], [2.35, 4.67, 26.05], [0.01, 6.99, 26.05], [0.01, 4.67, 25.77], [-2.31, 2.31, 28.3], [0.0, 4.67, 29.13], [-9.76, 12.14, 53.22], [-8.45, 10.83, 51.68], [-9.75, 12.14, 50.15], [-11.55, 11.59, 47.12], [-10.24, 10.28, 45.58], [-11.55, 11.59, 44.05], [-10.25, 10.29, 40.96], [-9.72, 12.1, 39.42], [-10.25, 10.29, 37.89], [-9.72, 12.08, 34.87], [-8.4, 10.78, 33.33], [-9.7, 12.08, 31.78], [-12.1, 9.8, 53.22], [-10.79, 8.49, 51.68], [-12.09, 9.8, 50.15], [-9.21, 13.93, 47.12], [-7.9, 12.62, 45.58], [-9.21, 13.93, 44.05], [-7.91, 12.63, 40.96], [-12.06, 9.76, 39.42], [-7.91, 12.63, 37.89], [-12.05, 9.75, 34.87], [-10.75, 8.43, 33.34], [-12.05, 9.73, 31.78], [-6.64, 11.36, 53.22], [-5.33, 10.05, 51.68], [-6.64, 11.36, 50.15], [-8.43, 10.81, 47.12], [-7.12, 9.5, 45.58], [-8.43, 10.81, 44.05], [-7.13, 9.51, 40.96], [-6.6, 11.32, 39.42], [-7.13, 9.51, 37.89], [-6.61, 11.32, 34.9], [-5.29, 10.0, 33.38], [-6.58, 11.29, 31.83], [-5.86, 8.24, 53.22], [-4.55, 6.93, 51.68], [-5.86, 8.24, 50.15], [-7.65, 7.69, 47.12], [-6.34, 6.38, 45.58], [-7.65, 7.69, 44.05], [-6.35, 6.39, 40.96], [-5.82, 8.2, 39.42], [-6.35, 6.39, 37.89], [-5.82, 8.17, 34.89], [-4.5, 6.88, 33.35], [-5.79, 8.2, 31.82], [-8.98, 9.02, 53.22], [-7.67, 7.71, 51.68], [-8.98, 9.02, 50.15], [-10.77, 8.47, 47.12], [-9.46, 7.16, 45.58], [-10.77, 8.47, 44.05], [-9.47, 7.17, 40.96], [-8.94, 8.98, 39.42], [-9.47, 7.17, 37.89], [-8.93, 8.96, 34.86], [-7.62, 7.65, 33.33], [-8.93, 8.96, 31.79], [-8.2, 5.9, 53.22], [-6.89, 4.6, 51.68], [-8.2, 5.91, 50.15], [-5.31, 10.03, 47.12], [-4.0, 8.72, 45.58], [-5.31, 10.03, 44.05], [-4.01, 8.73, 40.96], [-8.16, 5.86, 39.42], [-4.01, 8.73, 37.89], [-8.14, 5.86, 34.89], [-2.17, 9.21, 33.35], [-8.17, 5.82, 31.82], [-2.74, 7.46, 53.22], [-1.43, 6.15, 51.68], [-2.74, 7.46, 50.15], [-4.53, 6.91, 47.12], [-3.22, 5.6, 45.58], [-4.53, 6.91, 44.05], [-3.23, 5.61, 40.96], [-2.7, 7.42, 39.42], [-3.23, 5.61, 37.89], [-2.69, 7.41, 34.9], [-1.39, 6.1, 33.35], [-2.7, 7.41, 31.84], [-5.08, 5.12, 53.22], [-3.77, 3.82, 51.68], [-5.08, 5.13, 50.15], [-2.19, 9.25, 47.12], [-0.88, 7.94, 45.58], [-2.19, 9.25, 44.05], [-0.89, 7.95, 40.96], [-5.04, 5.08, 39.42], [-0.89, 7.95, 37.89], [-5.02, 5.05, 34.87], [-3.72, 3.75, 33.32], [-5.04, 5.07, 31.8], [0.38, 6.68, 53.22], [1.69, 5.38, 51.68], [0.38, 6.69, 50.15], [-1.41, 6.13, 47.12], [-0.1, 4.82, 45.58], [-1.41, 6.13, 44.05], [-0.11, 4.83, 40.96], [0.42, 6.64, 39.42], [-0.11, 4.83, 37.89], [0.44, 6.63, 34.88], [1.73, 5.32, 33.33], [0.4, 6.61, 31.79], [1.16, 3.56, 53.22], [-11.57, 11.61, 51.68], [1.16, 3.57, 50.15], [-0.63, 3.01, 47.12], [0.68, 1.7, 45.58], [-0.63, 3.01, 44.05], [0.67, 1.71, 40.96], [1.2, 3.52, 39.42], [0.67, 1.71, 37.89], [1.21, 3.5, 34.86], [-11.53, 11.56, 33.31], [1.19, 3.52, 31.79], [-1.96, 4.34, 53.22], [-0.65, 3.04, 51.68], [-1.96, 4.35, 50.15], [-3.75, 3.79, 47.12], [-2.44, 2.48, 45.58], [-3.75, 3.79, 44.05], [-2.45, 2.49, 40.96], [-1.92, 4.3, 39.42], [-2.45, 2.49, 37.89], [-1.91, 4.28, 34.88], [-0.61, 2.98, 33.33], [-1.9, 4.3, 31.79], [-1.18, 1.22, 53.22], [-13.91, 9.27, 51.68], [-1.18, 1.23, 50.15], [1.71, 5.35, 47.12], [3.02, 4.04, 45.58], [1.71, 5.35, 44.05], [3.01, 4.05, 40.96], [-1.14, 1.18, 39.42], [3.01, 4.05, 37.89], [-1.13, 1.17, 34.87], [-9.18, 13.89, 33.34], [-1.13, 1.16, 31.8]], "relaxed_positions_A": [[-9.36, 9.36, 7.26], [-7.02, 11.7, 7.5], [-11.7, 9.35, 9.78], [-9.36, 7.02, 9.79], [-9.36, 9.36, 9.73], [-7.02, 11.7, 12.05], [-9.36, 9.36, 12.47], [-7.02, 11.7, 15.23], [-9.36, 9.36, 15.65], [-9.36, 7.02, 17.92], [-11.7, 9.36, 17.92], [-7.02, 11.7, 17.92], [-9.36, 9.36, 20.18], [-7.02, 11.7, 20.6], [-9.36, 9.36, 23.36], [-7.02, 11.7, 23.78], [-7.0, 9.36, 26.05], [-9.37, 11.73, 26.04], [-9.36, 9.36, 26.12], [-7.03, 11.71, 28.31], [-9.36, 9.36, 28.65], [-4.68, 4.68, 7.26], [-2.34, 7.02, 7.5], [-2.34, 9.35, 9.78], [0.0, 7.02, 9.79], [-4.68, 4.68, 9.73], [-2.34, 7.02, 12.05], [-4.68, 4.68, 12.47], [-2.34, 7.02, 15.23], [-4.68, 4.68, 15.65], [0.0, 7.02, 17.92], [-2.34, 9.36, 17.92], [-2.34, 7.02, 17.92], [-4.68, 4.68, 20.18], [-2.34, 7.02, 20.6], [-4.68, 4.68, 23.36], [-2.34, 7.02, 23.78], [-2.31, 4.67, 26.05], [-4.68, 7.03, 26.06], [-4.67, 4.68, 26.13], [-2.33, 7.01, 28.31], [-4.68, 4.68, 28.66], [-4.68, 9.36, 7.26], [-7.02, 7.02, 7.5], [-7.02, 9.35, 9.78], [-4.68, 7.02, 9.79], [-4.68, 9.36, 9.73], [-7.02, 7.02, 12.05], [-4.68, 9.36, 12.47], [-7.02, 7.02, 15.23], [-4.68, 9.36, 15.65], [-4.68, 7.02, 17.92], [-7.02, 9.36, 17.92], [-7.02, 7.02, 17.92], [-4.68, 9.36, 20.18], [-7.02, 7.02, 20.6], [-4.68, 9.36, 23.36], [-7.02, 7.02, 23.78], [-2.35, 9.36, 26.06], [-9.36, 7.01, 26.05], [-4.68, 9.36, 25.89], [-7.02, 7.02, 28.33], [-4.69, 9.37, 29.0], [-9.36, 14.04, 7.26], [2.34, 2.34, 7.5], [2.34, 4.68, 9.78], [-9.36, 11.7, 9.79], [-9.36, 14.04, 9.73], [2.34, 2.34, 12.05], [-9.36, 14.04, 12.47], [2.34, 2.34, 15.23], [-9.36, 14.04, 15.65], [-9.36, 11.7, 17.92], [2.34, 4.68, 17.92], [2.34, 2.34, 17.92], [-9.36, 14.04, 20.18], [2.34, 2.34, 20.6], [-14.04, 9.36, 23.36], [-11.7, 11.7, 23.78], [-11.73, 9.37, 26.04], [0.0, 2.33, 26.05], [-0.0, 0.0, 25.8], [2.33, 2.35, 28.33], [-14.01, 9.33, 29.16], [0.0, 4.68, 7.26], [-2.34, 2.34, 7.5], [-2.34, 4.68, 9.78], [0.0, 2.34, 9.79], [-0.0, 4.68, 9.73], [-2.34, 2.34, 12.05], [0.0, 4.68, 12.47], [-2.34, 2.34, 15.23], [0.0, 4.68, 15.65], [0.0, 2.34, 17.92], [-2.34, 4.68, 17.92], [-2.34, 2.34, 17.92], [0.0, 4.68, 20.18], [-2.34, 2.34, 20.6], [0.0, 4.68, 23.36], [-2.34, 2.34, 23.78], [2.35, 4.68, 26.05], [0.01, 6.99, 26.05], [0.0, 4.67, 25.86], [-2.32, 2.32, 28.34], [0.0, 4.68, 29.04], [-9.78, 12.16, 53.14], [-8.48, 10.85, 51.6], [-9.78, 12.16, 50.07], [-11.57, 11.6, 47.04], [-10.27, 10.3, 45.5], [-11.57, 11.61, 43.97], [-10.27, 10.3, 40.88], [-9.75, 12.12, 39.34], [-10.27, 10.31, 37.8], [-9.72, 12.07, 34.75], [-8.39, 10.78, 33.22], [-9.7, 12.09, 31.68], [-12.12, 9.82, 53.14], [-10.82, 8.51, 51.6], [-12.12, 9.82, 50.07], [-9.23, 13.94, 47.04], [-7.93, 12.64, 45.5], [-9.23, 13.94, 43.97], [-7.93, 12.64, 40.88], [-12.09, 9.78, 39.34], [-7.94, 12.65, 37.8], [-12.04, 9.75, 34.75], [-10.75, 8.42, 33.22], [-12.06, 9.73, 31.68], [-6.66, 11.38, 53.14], [-5.36, 10.07, 51.6], [-6.66, 11.38, 50.07], [-8.45, 10.82, 47.04], [-7.15, 9.52, 45.5], [-8.45, 10.83, 43.97], [-7.15, 9.52, 40.88], [-6.63, 11.34, 39.34], [-7.16, 9.53, 37.8], [-6.6, 11.31, 34.78], [-5.29, 10.0, 33.27], [-6.58, 11.29, 31.72], [-5.88, 8.26, 53.14], [-4.58, 6.95, 51.6], [-5.88, 8.26, 50.07], [-7.67, 7.71, 47.04], [-6.37, 6.4, 45.5], [-7.68, 7.71, 43.97], [-6.38, 6.41, 40.88], [-5.85, 8.22, 39.34], [-6.38, 6.41, 37.8], [-5.82, 8.17, 34.76], [-4.49, 6.88, 33.24], [-5.79, 8.2, 31.7], [-9.0, 9.04, 53.14], [-7.7, 7.73, 51.6], [-9.0, 9.04, 50.07], [-10.79, 8.49, 47.04], [-9.49, 7.18, 45.5], [-10.79, 8.49, 43.97], [-9.49, 7.19, 40.88], [-8.97, 9.0, 39.34], [-9.49, 7.19, 37.8], [-8.93, 8.96, 34.73], [-7.62, 7.65, 33.2], [-8.93, 8.96, 31.67], [-8.22, 5.92, 53.14], [-6.92, 4.61, 51.6], [-8.22, 5.92, 50.07], [-5.34, 10.04, 47.04], [-4.03, 8.74, 45.5], [-5.34, 10.05, 43.97], [-4.04, 8.75, 40.88], [-8.19, 5.88, 39.34], [-4.04, 8.75, 37.8], [-8.14, 5.86, 34.76], [-2.17, 9.2, 33.24], [-8.17, 5.82, 31.7], [-2.76, 7.48, 53.14], [-1.46, 6.17, 51.6], [-2.76, 7.48, 50.07], [-4.56, 6.93, 47.04], [-3.25, 5.62, 45.5], [-4.56, 6.93, 43.97], [-3.26, 5.63, 40.88], [-2.73, 7.44, 39.34], [-3.26, 5.63, 37.8], [-2.7, 7.41, 34.79], [-1.39, 6.1, 33.25], [-2.69, 7.4, 31.73], [-5.1, 5.14, 53.14], [-3.8, 3.83, 51.6], [-5.1, 5.14, 50.07], [-2.22, 9.26, 47.04], [-0.91, 7.96, 45.5], [-2.22, 9.27, 43.97], [-0.92, 7.97, 40.88], [-5.07, 5.1, 39.34], [-0.92, 7.97, 37.8], [-5.02, 5.05, 34.75], [-3.71, 3.75, 33.21], [-5.03, 5.06, 31.69], [0.35, 6.7, 53.14], [1.66, 5.39, 51.6], [0.36, 6.7, 50.07], [-1.44, 6.15, 47.04], [-0.13, 4.84, 45.5], [-1.44, 6.15, 43.97], [-0.14, 4.85, 40.88], [0.39, 6.66, 39.34], [-0.14, 4.85, 37.8], [0.44, 6.63, 34.76], [1.73, 5.32, 33.23], [0.41, 6.61, 31.69], [1.13, 3.58, 53.14], [-11.6, 11.63, 51.6], [1.14, 3.58, 50.07], [-0.66, 3.03, 47.04], [0.65, 1.72, 45.5], [-0.66, 3.03, 43.97], [0.64, 1.73, 40.88], [1.17, 3.54, 39.34], [0.64, 1.73, 37.8], [1.21, 3.5, 34.75], [-11.53, 11.56, 33.2], [1.19, 3.52, 31.68], [-1.98, 4.36, 53.14], [-0.68, 3.05, 51.6], [-1.98, 4.36, 50.07], [-3.78, 3.81, 47.04], [-2.47, 2.5, 45.5], [-3.78, 3.81, 43.97], [-2.48, 2.51, 40.88], [-1.95, 4.32, 39.34], [-2.48, 2.51, 37.8], [-1.92, 4.28, 34.76], [-0.6, 2.98, 33.23], [-1.9, 4.3, 31.69], [-1.2, 1.24, 53.14], [-13.93, 9.29, 51.6], [-1.2, 1.24, 50.07], [1.68, 5.37, 47.04], [2.99, 4.06, 45.5], [1.68, 5.37, 43.97], [2.98, 4.07, 40.88], [-1.17, 1.2, 39.34], [2.98, 4.07, 37.8], [-1.13, 1.17, 34.76], [-9.18, 13.89, 33.24], [-1.13, 1.16, 31.7]], "largest_force_eV_per_A": 0.043}, "notes_on_the_results": {"warnings": ["The slab of Ca₄Sb₂O carries a field, by which its levels are put 0.17 eV higher at the interface than in its middle. The values are less sure for that.", "The joined cell has next to no gap in r²SCAN, so the offsets depend on how the states there are filled."]}, "run_times": ["structure search with the learned potential PET-MAD and D3 (249 atoms): 336 s on 16 vCPUs (AMD EPYC).", "r²SCAN+rVV10 potentials and edges of a bulk crystal in our DFT code, 2 runs (3 to 7 atoms): 9 s each on 16 vCPUs (AMD EPYC).", "HSE06 band edges of a bulk crystal in our DFT code, 2 runs (3 to 7 atoms): 9 to 17 s each on 16 vCPUs (AMD EPYC).", "r²SCAN+rVV10 relaxation of a slab in our DFT code (249 atoms): 1,437 s on 60 vCPUs (Intel Xeon).", "r²SCAN+rVV10 single point of a slab in our DFT code (249 atoms): 429 s on 60 vCPUs (Intel Xeon).", "r²SCAN+rVV10 relaxation of a slab in our DFT code, 2 runs (105 to 144 atoms): 57 to 180 s each on 16 vCPUs (AMD EPYC).", "r²SCAN+rVV10 single point of a slab in our DFT code, 2 runs (105 to 144 atoms): 75 to 114 s each on 16 vCPUs (AMD EPYC)."]}